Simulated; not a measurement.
{"material": "C2/c Bi₂Se₃O₁₀(11-1) on R3c LiTaO₃(11-20)", "family": "junctions of semiconductors and insulators", "design": {"substrate": "LiTaO3", "film": "Bi2Se3O10", "fit": 1}, "method": "One abrupt interface between two stoichiometric slabs in vacuum, at 0 K, with the film strained to the substrate. Indices are on the axes of each space group's standard setting. Each crystal was relaxed beforehand in r²SCAN+rVV10 in VASP. The learned potential PET-MAD ranked its faces and endings, and with D3 chose the arrangement, and but for magnetic metals and some other magnets set the film's thinning and inner displacements and each slab's far face, which DFT holds as they are. r²SCAN+rVV10 in our DFT code (PAW, 480 eV, dipole correction) relaxed up to 6 Å on each side of the interface, and the same atoms of each slab alone, for up to three pairs of endings. The values are those of the pair with the highest work of separation less the cost of its two cuts, which is the potential's less what the bare slabs gain in DFT. That pair's bare film is then compared, by its shape, with a table, made once beforehand, of the substrates that this library's calculations relaxed for the same cut of its face. Here the most like of them lies clearly above the lowest in a cell that tiles this one, of those with no more paired anions. So the film is also started from that lowest slab, strained to fit, and relaxed and run in the same way as the search's. It ends 0.12 J/m² lower, so the work of separation, the film's bare levels and the dipole are that film's. The field that carries the film's band edges to the interface in the joined cell is still fitted with the search's own film. Band edges are those of the unstrained bulk crystals in HSE06, plus any spin–orbit shift, lined up by the atoms' potentials in each slab's middle, and followed to the interface along any field there. The spin–orbit shifts of Bi₂Se₃O₁₀ are HSE06's own, on that build. They're how far the whole zone's edges move, against the mean potential, when the coupling is turned on. The spin–orbit shifts of LiTaO₃ are from r²SCAN in VASP.", "check_against_measurements": {"summary": "The valence offsets were compared with published measurements on 103 pairs, whatever face was measured, and the conduction offsets on 40, many of them derived from measured gaps. They were 0.91 and 0.93 eV off (root mean square). Half of the valence offsets were within 0.38 eV, but 19 missed by over 1 eV, and the worst by 3.9 eV. Sorted afterwards, those with a face that is said to be made neutral by a partly filled plane, or with a warning of a field, did no better than predicting no change, and those with a gap of over 6 eV were about 1.2 eV off. The work and the dipole are unchecked. About a fifth of the library was added after this comparison: most of its magnets, ordered alloys and semimetals, every crystal of over 24 atoms, and those with Pr, Nd or a noble gas.", "properties": {"valence offset": {"bar": "missed, with a mean error in a change of 0.92 eV, against a bar of 0.35 and 1.76 for predicting no change", "least_change_taken_as_resolved": "0.95 eV"}, "conduction offset": {"bar": "missed, with a mean error in a change of 0.70 eV, against a bar of 0.35 and 1.42 for predicting no change", "least_change_taken_as_resolved": "0.95 eV"}}}, "known_limit": "Our DFT code often warns that a k-mesh, which is shifted off Γ, lacks the crystal's symmetry. For 107 bulk crystals with that warning, the HSE06 gaps were within 0.1 eV of VASP's. Its effect on the slabs is untested.", "warnings": ["Only those faces of Bi₂Se₃O₁₀ that have small cells were tried, so it may have one of lower energy.", "Nothing tests how far the two crystals would react in time, or whether this interface could be grown. Other faces, endings or oxygen contents can give very different values."], "caution": "Some of these results are doubtful; see the notes after them.", "substrate": {"formula": "LiTaO3", "space_group": "R3c", "lattice_lengths_A": [5.113, 5.113, 13.757], "face": "(11-20)", "cells_in_the_ending": 1, "outer_planes_before_relaxing": "O, O at 0.7 Å, O at 1.0 Å, Li₂Ta₂ at 1.6 Å (the cut goes through a plane of O₃, and leaves it partly filled, with O)", "on_the_relaxed_bare_face": "each element's outermost atom lies at a depth of 0.0 Å for O, 1.1 Å for Ta and 1.4 Å for Li", "hse06_gap_eV": 5.23, "r2scan_rvv10_gap_without_spin_orbit_coupling_eV": 4.32, "spin_orbit_coupling_included": true, "bare_ionisation_energy_eV": null, "bare_electron_affinity_eV": null}, "film": {"formula": "Bi2Se3O10", "space_group": "C2/c", "lattice_lengths_A": [15.754, 7.417, 8.029], "face": "(11-1)", "cells_in_the_ending": 1, "outer_planes_before_relaxing": "O, O at 0.9 Å, Se at 1.3 Å, BiO₂ at 1.9 Å (the cut goes through a plane of BiO₃, and leaves it partly filled, with O)", "on_the_relaxed_bare_face": "each element's outermost atom lies at a depth of 0.0 Å for O, 0.7 Å for Se and 1.3 Å for Bi", "note": "The lattice lengths are the unstrained crystal's, and the bare levels the strained film's.", "hse06_gap_eV": 4.45, "r2scan_rvv10_gap_without_spin_orbit_coupling_eV": 3.95, "spin_orbit_coupling_included": true, "bare_ionisation_energy_eV": 7.97, "bare_electron_affinity_eV": 3.52}, "fit": "1 cell of Bi₂Se₃O₁₀(11-1) on 2 of LiTaO₃(11-20), with [1-10] along [1-100], in 81.2 Å² and 280 atoms; the film is strained by +2.1% and −0.3% in the plane and −0.3% along its normal", "values": {"valence_offset_eV": 0.39, "conduction_offset_eV": -0.39, "work_of_separation_J_per_m2": null, "shortest_distance_across_A": 2.04, "interface_dipole_eV": null, "alignment": "straddling (type I), with the lower conduction edge in Bi₂Se₃O₁₀ and the higher valence edge in Bi₂Se₃O₁₀"}, "standard_errors": {"valence_offset_eV": 0.49, "conduction_offset_eV": 0.49, "interface_dipole_eV": null}, "definitions": {"valence_offset_eV": "The film's valence edge less the substrate's.", "conduction_offset_eV": "The film's conduction edge less the substrate's.", "work_of_separation_J_per_m2": "The energy to part the interface into two relaxed slabs, with the film still strained.", "shortest_distance_across_A": "The shortest distance between an atom of the substrate and one of the film.", "interface_dipole_eV": "How far joining raises the film's levels against the substrate's, from where a common vacuum level puts them.", "standard_errors": "Rough allowances for tied endings or joined cells, a field in a slab, charge in r²SCAN's bands or a semimetal's gap on the k-mesh. They aren't statistical, and leave out the method's own error."}, "search": ["LiTaO₃ ends, before relaxing and in one cell of its face, in O, O at 0.7 Å, O at 1.0 Å, Li₂Ta₂ at 1.6 Å (the cut goes through a plane of O₃, and leaves it partly filled, with O)", "Bi₂Se₃O₁₀ ends, before relaxing and in one cell of its face, in O, O at 0.9 Å, Se at 1.3 Å, BiO₂ at 1.9 Å (the cut goes through a plane of BiO₃, and leaves it partly filled, with O)"], "other_endings": null, "bonding": "shortest distance across 2.04 Å (Bi–O, the film's atom first); contacts within 1.17 times their covalent radii and 0.7 Å of both atoms' shortest: Bi–O 2.5 per nm² at 2.04–2.08 Å, O–Li 2.5 per nm² at 2.07–2.20 Å, O–Ta 3.7 per nm² at 2.10–2.28 Å", "structure": {"cell_A": [[-4.793, 7.446, 0.0], [-6.114, -7.446, 0.0], [0.0, 0.0, 57.6]], "symbols": "O O O Li Li Ta Ta O O O O O O Li Li Ta Ta O O O O O O Li Li Ta Ta O O O O O O Li Li Ta Ta O O O O O O Li Li Ta Ta O O O O O O Li Li Ta Ta O O O O O O Li Li Ta Ta O O O O O O Li Li Ta Ta O O O O O O Li Li Ta Ta O O O O O O Li Li Ta Ta O O O O O O Li Li Ta Ta O O O O O O Li Li Ta Ta O O O O O O Li Li Ta Ta O O O O O O Li Li Ta Ta O O O O O O Li Li Ta Ta O O O O O O Li Li Ta Ta O O O O O Se Bi O O O Se O O O O Se Bi O O Bi Se O O O O Se O O O Bi O Se O O Se O Bi O O O Se O O O O Se Bi O O Bi Se O O O O Se O O O Bi O Se O O Se O Bi O O O Se O O O O Se Bi O O Bi Se O O O O Se O O O Bi O Se O O Se O Bi O O O Se O O O O Se Bi O O Bi Se O O O O Se O O O Bi Se O O", "substrate_atoms": 160, "positions_from_the_learned_potential_A": [[-3.73, 5.27, 6.9], [-4.06, 1.2, 7.39], [-6.53, -3.99, 7.61], [-8.45, -3.74, 8.35], [-2.75, 0.15, 8.31], [-5.69, -2.24, 8.07], [-6.19, -5.82, 8.28], [-6.24, -0.31, 8.21], [-2.05, 1.91, 9.2], [-3.89, 4.67, 9.44], [-7.27, -2.59, 9.76], [-4.8, 1.93, 9.97], [-8.82, -0.29, 10.2], [-5.3, 0.05, 11.04], [-5.15, 3.82, 10.82], [-2.89, 1.63, 10.86], [-8.67, -2.09, 10.87], [-2.91, 3.41, 11.51], [-4.42, 5.7, 11.81], [-1.4, 1.0, 11.86], [-4.14, 1.03, 12.43], [-7.8, -1.74, 12.52], [-6.33, -4.02, 12.79], [-8.48, -3.7, 13.44], [-2.69, 0.02, 13.44], [-5.98, -2.09, 13.44], [-6.31, -5.82, 13.44], [-6.0, -0.29, 14.09], [-2.01, 1.98, 14.35], [-3.79, 4.75, 14.43], [-7.18, -2.69, 15.0], [-4.74, 1.98, 15.09], [-8.73, -0.29, 15.34], [-5.42, 0.02, 16.0], [-5.09, 3.74, 16.0], [-2.92, 1.63, 16.0], [-8.71, -2.09, 16.0], [-2.94, 3.43, 16.65], [-4.41, 5.71, 16.9], [-1.4, 1.03, 16.99], [-4.12, 1.03, 17.56], [-7.79, -1.74, 17.64], [-6.33, -4.02, 17.9], [-8.48, -3.7, 18.55], [-2.69, 0.02, 18.55], [-5.98, -2.09, 18.55], [-6.31, -5.82, 18.55], [-6.0, -0.29, 19.2], [-2.01, 1.98, 19.46], [-3.79, 4.75, 19.55], [-7.18, -2.69, 20.11], [-4.74, 1.98, 20.2], [-8.73, -0.29, 20.45], [-5.42, 0.02, 21.11], [-5.09, 3.74, 21.11], [-2.92, 1.63, 21.11], [-8.71, -2.09, 21.11], [-2.94, 3.43, 21.76], [-4.41, 5.72, 21.98], [-1.41, 1.04, 22.1], [-4.14, 1.01, 22.64], [-7.82, -1.73, 22.76], [-6.33, -4.0, 23.03], [-2.39, 3.7, 23.67], [-2.71, 0.07, 23.67], [-5.99, -2.08, 23.65], [-6.3, -5.8, 23.73], [-6.05, -0.29, 24.32], [-2.03, 1.96, 24.56], [-3.77, 4.85, 24.66], [-7.14, -2.68, 25.25], [-4.77, 1.93, 25.27], [-8.78, -0.29, 25.87], [-5.41, 0.32, 26.24], [-4.87, 3.68, 25.96], [-2.83, 1.55, 26.28], [-8.61, -2.18, 26.28], [-3.1, 3.42, 26.74], [-1.28, 1.28, 27.13], [-7.69, -2.14, 27.9], [-4.39, -2.17, 6.9], [-9.51, 1.2, 7.39], [-5.87, 3.45, 7.61], [-7.78, 3.71, 8.35], [-8.21, 0.15, 8.31], [-5.03, 5.21, 8.07], [-5.53, 1.62, 8.28], [-0.79, -0.31, 8.21], [-7.51, 1.91, 9.2], [-4.55, -2.78, 9.44], [-6.61, 4.86, 9.76], [-5.46, -5.52, 9.97], [-3.37, -0.29, 10.2], [-10.76, 0.05, 11.04], [-5.81, -3.63, 10.82], [-8.34, 1.63, 10.86], [-3.22, -2.09, 10.87], [-3.57, -4.04, 11.51], [-5.08, -1.74, 11.81], [-6.85, 1.0, 11.86], [-9.6, 1.03, 12.43], [-2.34, -1.74, 12.52], [-5.67, 3.43, 12.79], [-7.82, 3.74, 13.44], [-8.15, 0.02, 13.44], [-5.32, 5.35, 13.44], [-5.65, 1.63, 13.44], [-0.55, -0.29, 14.09], [-7.46, 1.98, 14.35], [-4.45, -2.69, 14.43], [-6.52, 4.75, 15.0], [-5.4, -5.46, 15.09], [-3.27, -0.29, 15.34], [-10.87, 0.02, 16.0], [-5.75, -3.7, 16.0], [-8.38, 1.63, 16.0], [-3.25, -2.09, 16.0], [-3.6, -4.02, 16.65], [-5.07, -1.74, 16.9], [-6.85, 1.03, 16.99], [-9.58, 1.03, 17.56], [-2.34, -1.74, 17.64], [-5.67, 3.43, 17.9], [-7.82, 3.74, 18.55], [-8.15, 0.02, 18.55], [-5.32, 5.35, 18.55], [-5.65, 1.63, 18.55], [-0.55, -0.29, 19.2], [-7.46, 1.98, 19.46], [-4.45, -2.69, 19.55], [-6.52, 4.75, 20.11], [-5.4, -5.46, 20.2], [-3.27, -0.29, 20.45], [-10.87, 0.02, 21.11], [-5.75, -3.7, 21.11], [-8.38, 1.63, 21.11], [-3.25, -2.09, 21.11], [-3.6, -4.02, 21.76], [-5.08, -1.74, 22.0], [-6.86, 1.03, 22.08], [-9.59, 1.04, 22.67], [-2.34, -1.76, 22.76], [-5.67, 3.45, 23.03], [-7.84, 3.66, 23.57], [-8.17, 0.04, 23.7], [-5.28, 5.39, 23.63], [-5.64, 1.63, 23.65], [-0.57, -0.3, 24.32], [-7.49, 1.96, 24.54], [-4.4, -2.6, 24.58], [-6.36, 4.74, 25.31], [-5.43, -5.53, 25.36], [-3.33, -0.3, 25.57], [-6.08, -7.38, 26.43], [-6.25, -4.52, 26.9], [-8.25, 1.64, 26.26], [-3.17, -2.19, 26.05], [-3.7, -3.94, 26.73], [-6.79, 1.21, 27.18], [-2.89, -1.58, 27.78], [-3.46, -1.79, 50.7], [-2.98, 4.11, 50.12], [-3.17, -0.99, 49.34], [-4.3, 5.93, 48.81], [-6.77, -3.07, 48.83], [-8.42, 2.48, 48.98], [-1.77, -1.79, 48.57], [-8.21, -3.98, 48.89], [-8.32, -0.25, 48.39], [-4.23, -1.75, 48.08], [-5.81, -6.59, 48.45], [-5.34, 0.91, 48.02], [-9.02, 1.27, 48.1], [-6.31, -1.46, 47.42], [-3.04, 4.36, 47.63], [-4.72, 5.91, 46.65], [-2.94, -3.32, 46.72], [-4.95, 1.45, 46.52], [-8.84, 1.69, 46.51], [-3.35, 1.7, 46.21], [-5.05, -2.86, 45.96], [-5.6, 2.95, 46.21], [-1.09, -0.41, 45.95], [-7.31, -3.96, 45.82], [-5.58, 0.28, 45.52], [-2.39, -1.44, 45.57], [-3.29, 4.13, 45.4], [-8.12, -1.36, 45.28], [-5.87, -4.04, 44.91], [-0.27, -0.24, 44.49], [-7.88, 3.48, 44.44], [-8.37, -0.26, 44.0], [-6.05, -2.96, 43.61], [-4.84, -1.05, 43.55], [-5.63, 4.5, 43.43], [-2.5, 2.98, 43.43], [-6.92, -0.39, 43.12], [-7.0, 3.59, 43.0], [-2.55, 0.29, 42.97], [-9.24, -1.33, 42.91], [-4.76, 1.6, 42.78], [-5.64, -5.94, 42.57], [-3.15, 1.77, 42.51], [-5.29, 6.5, 42.38], [-3.15, -2.58, 42.24], [-5.22, -1.19, 41.3], [-7.88, -2.84, 41.15], [-5.22, -5.55, 41.03], [-2.74, 2.16, 40.97], [-8.41, 2.05, 40.76], [-3.93, 5.0, 40.61], [-5.82, -4.06, 40.58], [-6.16, 0.07, 40.53], [-6.25, 4.06, 40.41], [-5.88, -6.75, 40.11], [-7.53, -0.85, 40.11], [-3.54, -2.73, 39.99], [-2.32, -0.81, 39.91], [-4.8, 3.93, 39.53], [-5.25, 0.12, 39.1], [-8.14, -3.4, 39.02], [-2.48, 0.24, 38.59], [-4.96, 4.99, 38.2], [-9.86, -0.54, 38.14], [-5.86, -2.44, 38.02], [-7.53, 3.48, 38.02], [-1.04, 0.11, 37.71], [-7.24, -3.35, 37.59], [-7.58, 0.79, 37.56], [-3.36, -0.83, 37.5], [-4.99, -5.34, 37.37], [-4.55, 2.01, 37.16], [-8.18, 2.27, 37.1], [-5.52, -0.44, 36.97], [-8.17, -2.08, 36.83], [-10.24, -0.69, 35.9], [-2.0, -2.34, 35.74], [-4.13, 2.4, 35.62], [-7.76, 2.66, 35.56], [-2.53, 2.56, 35.35], [-4.16, -1.94, 35.21], [-4.73, 3.89, 35.17], [-6.4, -6.87, 35.13], [-6.48, -2.89, 35.0], [-4.8, 1.2, 34.7], [-1.65, -0.34, 34.7], [-8.56, -2.22, 34.58], [-7.35, -0.31, 34.51], [-5.04, -3.01, 34.12], [-10.3, 0.67, 33.68], [-6.99, 4.2, 33.73], [-7.56, 0.67, 33.1], [-5.14, -1.96, 32.79], [-4.01, 0.14, 32.79], [-4.7, 5.34, 32.78], [-7.81, -3.38, 32.49], [-6.09, 0.59, 32.21], [-6.16, 4.57, 32.32], [-1.67, 1.37, 32.15], [-8.43, -0.46, 32.09], [-3.97, 2.56, 32.11], [-5.15, -5.48, 30.77], [-2.38, 2.79, 31.71], [-10.66, -0.15, 31.64], [-2.23, -1.43, 31.89], [-3.72, 0.34, 30.35], [-7.28, -2.15, 29.94], [-4.56, -4.93, 29.35], [-2.17, 3.14, 30.09], [-7.82, 3.06, 29.6], [-9.48, -1.6, 29.9], [-5.52, -3.64, 28.88], [-5.0, 0.84, 29.25], [-5.82, 5.71, 29.68], [-9.45, 1.37, 28.15], [-5.57, -0.75, 29.03], [-3.34, -1.91, 29.76], [-4.5, 4.97, 28.92], [-4.1, 1.03, 27.84], [-4.38, 5.73, 27.4]], "relaxed_positions_A": [[-3.73, 5.27, 6.9], [-4.06, 1.2, 7.39], [-6.53, -3.99, 7.61], [-8.45, -3.74, 8.35], [-2.75, 0.15, 8.31], [-5.69, -2.24, 8.07], [-6.19, -5.82, 8.28], [-6.24, -0.31, 8.21], [-2.05, 1.91, 9.2], [-3.89, 4.67, 9.44], [-7.27, -2.59, 9.76], [-4.8, 1.93, 9.97], [-8.82, -0.29, 10.2], [-5.3, 0.05, 11.04], [-5.15, 3.82, 10.82], [-2.89, 1.63, 10.86], [-8.67, -2.09, 10.87], [-2.91, 3.41, 11.51], [-4.42, 5.7, 11.81], [-1.4, 1.0, 11.86], [-4.14, 1.03, 12.43], [-7.8, -1.74, 12.52], [-6.33, -4.02, 12.79], [-8.48, -3.7, 13.44], [-2.69, 0.02, 13.44], [-5.98, -2.09, 13.44], [-6.31, -5.82, 13.44], [-6.0, -0.29, 14.09], [-2.01, 1.98, 14.35], [-3.79, 4.75, 14.43], [-7.18, -2.69, 15.0], [-4.74, 1.98, 15.09], [-8.73, -0.29, 15.34], [-5.42, 0.02, 16.0], [-5.09, 3.74, 16.0], [-2.92, 1.63, 16.0], [-8.71, -2.09, 16.0], [-2.94, 3.43, 16.65], [-4.41, 5.71, 16.9], [-1.4, 1.03, 16.99], [-4.12, 1.03, 17.56], [-7.79, -1.74, 17.64], [-6.33, -4.02, 17.9], [-8.48, -3.7, 18.55], [-2.69, 0.02, 18.55], [-5.98, -2.09, 18.55], [-6.31, -5.82, 18.55], [-6.0, -0.29, 19.2], [-2.01, 1.98, 19.46], [-3.79, 4.75, 19.55], [-7.18, -2.69, 20.11], [-4.74, 1.98, 20.2], [-8.73, -0.29, 20.45], [-5.42, 0.02, 21.11], [-5.09, 3.74, 21.11], [-2.92, 1.63, 21.11], [-8.71, -2.09, 21.11], [-2.94, 3.43, 21.76], [-4.41, 5.72, 22.0], [-1.41, 1.04, 22.11], [-4.14, 1.01, 22.65], [-7.82, -1.73, 22.76], [-6.33, -4.0, 23.05], [-2.39, 3.71, 23.68], [-2.71, 0.06, 23.68], [-6.01, -2.08, 23.65], [-6.3, -5.8, 23.73], [-6.06, -0.29, 24.33], [-2.03, 1.97, 24.58], [-3.77, 4.86, 24.68], [-7.15, -2.68, 25.25], [-4.78, 1.93, 25.29], [-8.77, -0.28, 25.9], [-5.44, 0.33, 26.26], [-4.9, 3.67, 26.0], [-2.83, 1.56, 26.29], [-8.61, -2.19, 26.3], [-3.13, 3.42, 26.76], [-1.28, 1.29, 27.15], [-7.69, -2.17, 27.93], [-4.39, -2.17, 6.9], [-9.51, 1.2, 7.39], [-5.87, 3.45, 7.61], [-7.78, 3.71, 8.35], [-8.21, 0.15, 8.31], [-5.03, 5.21, 8.07], [-5.53, 1.62, 8.28], [-0.79, -0.31, 8.21], [-7.51, 1.91, 9.2], [-4.55, -2.78, 9.44], [-6.61, 4.86, 9.76], [-5.46, -5.52, 9.97], [-3.37, -0.29, 10.2], [-10.76, 0.05, 11.04], [-5.81, -3.63, 10.82], [-8.34, 1.63, 10.86], [-3.22, -2.09, 10.87], [-3.57, -4.04, 11.51], [-5.08, -1.74, 11.81], [-6.85, 1.0, 11.86], [-9.6, 1.03, 12.43], [-2.34, -1.74, 12.52], [-5.67, 3.43, 12.79], [-7.82, 3.74, 13.44], [-8.15, 0.02, 13.44], [-5.32, 5.35, 13.44], [-5.65, 1.63, 13.44], [-0.55, -0.29, 14.09], [-7.46, 1.98, 14.35], [-4.45, -2.69, 14.43], [-6.52, 4.75, 15.0], [-5.4, -5.46, 15.09], [-3.27, -0.29, 15.34], [-10.87, 0.02, 16.0], [-5.75, -3.7, 16.0], [-8.38, 1.63, 16.0], [-3.25, -2.09, 16.0], [-3.6, -4.02, 16.65], [-5.07, -1.74, 16.9], [-6.85, 1.03, 16.99], [-9.58, 1.03, 17.56], [-2.34, -1.74, 17.64], [-5.67, 3.43, 17.9], [-7.82, 3.74, 18.55], [-8.15, 0.02, 18.55], [-5.32, 5.35, 18.55], [-5.65, 1.63, 18.55], [-0.55, -0.29, 19.2], [-7.46, 1.98, 19.46], [-4.45, -2.69, 19.55], [-6.52, 4.75, 20.11], [-5.4, -5.46, 20.2], [-3.27, -0.29, 20.45], [-10.87, 0.02, 21.11], [-5.75, -3.7, 21.11], [-8.38, 1.63, 21.11], [-3.25, -2.09, 21.11], [-3.6, -4.02, 21.76], [-5.08, -1.74, 22.01], [-6.86, 1.03, 22.09], [-9.59, 1.04, 22.69], [-2.34, -1.76, 22.77], [-5.66, 3.44, 23.04], [-7.84, 3.67, 23.57], [-8.17, 0.05, 23.7], [-5.28, 5.39, 23.64], [-5.64, 1.62, 23.66], [-0.58, -0.3, 24.33], [-7.49, 1.97, 24.56], [-4.41, -2.59, 24.58], [-6.37, 4.74, 25.32], [-5.44, -5.55, 25.37], [-3.34, -0.3, 25.58], [-6.11, -7.39, 26.41], [-6.2, -4.56, 26.92], [-8.25, 1.64, 26.27], [-3.19, -2.2, 26.06], [-3.75, -3.93, 26.74], [-6.78, 1.25, 27.21], [-2.91, -1.6, 27.8], [-3.47, -1.78, 50.69], [-2.99, 4.12, 50.11], [-3.18, -0.98, 49.33], [-4.31, 5.94, 48.8], [-6.78, -3.06, 48.82], [-8.42, 2.49, 48.97], [-1.78, -1.78, 48.56], [-8.22, -3.97, 48.88], [-8.33, -0.24, 48.38], [-4.24, -1.74, 48.07], [-5.82, -6.58, 48.44], [-5.34, 0.92, 48.01], [-9.03, 1.28, 48.09], [-6.31, -1.45, 47.41], [-3.04, 4.37, 47.61], [-4.73, 5.92, 46.64], [-2.95, -3.31, 46.71], [-4.96, 1.46, 46.51], [-8.85, 1.7, 46.5], [-3.36, 1.71, 46.2], [-5.05, -2.85, 45.95], [-5.61, 2.96, 46.2], [-1.1, -0.4, 45.94], [-7.32, -3.95, 45.8], [-5.58, 0.29, 45.51], [-2.4, -1.43, 45.56], [-3.3, 4.14, 45.39], [-8.13, -1.35, 45.27], [-5.88, -4.03, 44.9], [-0.28, -0.24, 44.48], [-7.89, 3.49, 44.43], [-8.37, -0.25, 43.99], [-6.06, -2.95, 43.6], [-4.85, -1.04, 43.54], [-5.64, 4.51, 43.42], [-2.51, 2.99, 43.42], [-6.93, -0.38, 43.11], [-7.01, 3.6, 42.99], [-2.56, 0.3, 42.96], [-9.25, -1.32, 42.9], [-4.77, 1.61, 42.76], [-5.65, -5.93, 42.56], [-3.16, 1.78, 42.5], [-5.3, 6.51, 42.37], [-3.16, -2.57, 42.23], [-5.23, -1.18, 41.29], [-7.89, -2.83, 41.14], [-5.23, -5.54, 41.01], [-2.74, 2.17, 40.95], [-8.42, 2.06, 40.75], [-3.93, 5.01, 40.6], [-5.83, -4.05, 40.57], [-6.17, 0.08, 40.52], [-6.26, 4.07, 40.4], [-5.89, -6.74, 40.09], [-7.54, -0.84, 40.09], [-3.55, -2.72, 39.98], [-2.33, -0.8, 39.9], [-4.81, 3.94, 39.52], [-5.26, 0.13, 39.09], [-8.15, -3.39, 39.01], [-2.49, 0.25, 38.58], [-4.97, 5.0, 38.19], [-9.87, -0.54, 38.13], [-5.87, -2.43, 38.01], [-7.54, 3.49, 38.01], [-1.05, 0.12, 37.7], [-7.24, -3.34, 37.58], [-7.58, 0.8, 37.55], [-3.37, -0.82, 37.49], [-5.0, -5.33, 37.36], [-4.56, 2.02, 37.15], [-8.19, 2.28, 37.09], [-5.53, -0.43, 36.96], [-8.18, -2.07, 36.82], [-10.25, -0.68, 35.89], [-2.01, -2.33, 35.73], [-4.14, 2.41, 35.61], [-7.77, 2.67, 35.55], [-2.53, 2.57, 35.34], [-4.17, -1.93, 35.19], [-4.74, 3.9, 35.16], [-6.41, -6.86, 35.11], [-6.49, -2.88, 34.99], [-4.8, 1.21, 34.69], [-1.66, -0.33, 34.69], [-8.57, -2.21, 34.57], [-7.36, -0.3, 34.49], [-5.04, -3.0, 34.11], [-10.31, 0.68, 33.67], [-7.0, 4.21, 33.73], [-7.59, 0.67, 33.09], [-5.17, -1.97, 32.78], [-4.04, 0.15, 32.76], [-4.71, 5.33, 32.78], [-7.83, -3.38, 32.49], [-6.13, 0.61, 32.19], [-6.17, 4.58, 32.31], [-1.7, 1.37, 32.16], [-8.45, -0.48, 32.1], [-3.98, 2.57, 32.1], [-5.09, -5.5, 30.83], [-2.4, 2.78, 31.71], [-10.68, -0.16, 31.63], [-2.23, -1.41, 31.9], [-3.76, 0.32, 30.38], [-7.3, -2.16, 29.97], [-4.53, -4.93, 29.4], [-2.17, 3.13, 30.1], [-7.78, 3.03, 29.63], [-9.5, -1.62, 29.91], [-5.47, -3.62, 28.98], [-5.03, 0.85, 29.26], [-5.84, 5.68, 29.69], [-9.46, 1.39, 28.19], [-5.6, -0.74, 29.03], [-3.36, -1.93, 29.76], [-4.52, 4.95, 28.93], [-4.1, 1.03, 27.87], [-4.39, 5.73, 27.41]], "largest_force_eV_per_A": 0.037}, "notes_on_the_results": {"warnings": ["LiTaO₃'s bare levels, and so the dipole, are those of its partly filled plane, and may be far from a real surface's. So may the line-up, where the crystals hardly bond.", "Bi₂Se₃O₁₀'s bare levels, and so the dipole, are those of its partly filled plane, and may be far from a real surface's. So may the line-up, where the crystals hardly bond.", "The joined cell has rearranged, moving an atom of Li in LiTaO₃ by 1.2 Å and an atom of O in Bi₂Se₃O₁₀ by 1.4 Å, and another search could end elsewhere.", "Alone, the slab of Bi₂Se₃O₁₀ has rearranged, moving an atom of O by 2.3 Å. Its bare levels are that slab's, and the work is measured against it.", "The joined cell is the search's own, and wasn't started again from the lower bare film, so it may not be the lowest. A lower one would have a higher work, and could have another line-up and dipole.", "The comparison with measurements had each search's own bare slabs and joined cell, so it doesn't test a work that is found this way.", "The comparison with measurements had no search of the whole zone, and took every spin–orbit shift from r²SCAN, so it doesn't test how the edges of Bi₂Se₃O₁₀ are found here.", "Another pair of endings ties with the first, in this ranking or in the potential's alone, so its values could have come first."], "why_null": "Values of bare_ionisation_energy_eV, bare_electron_affinity_eV, work_of_separation_J_per_m2, interface_dipole_eV and other_endings that aren't known to be sound are left out."}, "run_times": ["structure search with the learned potential PET-MAD and D3 (280 atoms): 1,745 s on 16 vCPUs (Intel Xeon).", "r²SCAN+rVV10 potentials and edges of a bulk crystal in our DFT code, 2 runs (10 to 30 atoms): 12 to 17 s each on 16 vCPUs (AMD EPYC, Intel Xeon).", "HSE06 band edges of a bulk crystal in our DFT code (10 atoms): 10 s on 16 vCPUs (AMD EPYC).", "HSE06 band edges of a bulk crystal in our DFT code (30 atoms): 10 s on 60 vCPUs (AMD EPYC).", "r²SCAN+rVV10 relaxation of a slab in our DFT code, 7 runs (120 to 280 atoms): 108 to 1,007 s each on 16 vCPUs (AMD EPYC).", "r²SCAN+rVV10 single point of a slab in our DFT code, 7 runs (120 to 280 atoms): 98 to 532 s each on 16 vCPUs (AMD EPYC, Intel Xeon).", "r²SCAN+rVV10 relaxation of the film that starts from the table's slab in our DFT code (120 atoms): 436 s on 16 vCPUs (Intel Xeon).", "r²SCAN+rVV10 single point of the film that starts from the table's slab in our DFT code (120 atoms): 84 s on 16 vCPUs (Intel Xeon).", "HSE06 band edges of LiTaO₃, at listed points and over the zone, in our DFT code (10 atoms): 19 s on 16 vCPUs (AMD EPYC).", "HSE06 band edges of Bi₂Se₃O₁₀, at listed points and over the zone, in our DFT code (30 atoms): 31 s on 16 vCPUs (Intel Xeon).", "HSE06 band edges of Bi₂Se₃O₁₀ over the zone, without and with spin–orbit coupling, each started from r²SCAN, in our DFT code (30 atoms): 659 s on 16 vCPUs (Intel Xeon)."]}